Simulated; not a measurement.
{"formula": "La3Pd3In2Sn", "space_group": "Amm2", "property": "orbital make-up of the electronic states", "method": {"name": "r²SCAN, with Löwdin's projections of the states", "program": "our DFT code", "known_error": "In our tests on 61 crystals, our DFT code and VASP agreed within 0.05 eV on a centre and 1 point on a share nine times in ten, but another choice of orbitals often changes a share by 10 to 60% of itself, and typically moves a centre by 0.1 eV, or by 0.3 for an early metal's d and 0.7 for a metal's p."}, "notes": ["Our DFT code projects the states on free atoms' orbitals, made orthogonal by Löwdin's method, and our own script averages over energy, so counts and shares are approximate.", "A shell's centre is the mean energy of the middle 80% of its filled states, over all its element's atoms, and its marks are the means around their 10% and 90% points. Its count includes its share of the bonds, so a formally empty shell has one too.", "Energies are from the Fermi level, and states are counted down to −12 eV, or −17 for La 5d, In 5s, In 5p, Sn 5s and Sn 5p. A shell may have gaps between its marks, so its centre is a mean and needn't be a level. Weight in a distant band can pull a mark far out, and the centre too.", "Densities of states are of both spins, and are converged to about 5%, except beside narrow peaks and in dips. Those at the Fermi level are averaged over about 0.1 eV, so beside a steep edge they take in its tail.", "The rest of the states lies in shells that aren't named, such as most elements' outer s, or in no orbital, as between the atoms. Most metals' empty p shells aren't projected on, so their neighbours' counts and shares take in part of that weight.", "The d shell of La is wide enough to take in part of the neighbours' states, so its weight in the filled states and at the Fermi level can be too high.", "The f shell of La is empty in the free atom, so its count is mixed in from other states, and its weight in the filled states and at the Fermi level depends much on the projection.", "These states are calculated without spin–orbit coupling, which would split In 5p and Sn 5p."], "structure": {"cell": {"a": 4.27, "b": 13.241, "c": 7.668}, "sites": [["La", "2a", 0, 0, 0], ["La", "4d", 0, 0.2071, 0.3738], ["Pd", "2a", 0, 0, 0.5779], ["Pd", "4e", 0.5, 0.1663, 0.0826], ["In", "4e", 0.5, 0.1211, 0.7052], ["Sn", "2b", 0.5, 0, 0.3402]], "relaxed_in": "r²SCAN", "starting_structure": "a guess, made by putting other elements into another crystal's structure, and relaxing or resizing it with learned potentials"}, "values": {"filled_shells": {"La 5d": {"electrons_per_atom": 2.1, "centre_eV": -2.16, "lower_mark_eV": -5.2, "upper_mark_eV": -0.2}, "La 4f": {"electrons_per_atom": 0.2, "centre_eV": -1.67, "lower_mark_eV": -3.7, "upper_mark_eV": -0.1}, "Pd 4d": {"electrons_per_atom": 9.2, "centre_eV": -3.23, "lower_mark_eV": -3.9, "upper_mark_eV": -2.3}, "In 5s": {"electrons_per_atom": 1.1, "centre_eV": -5.43, "lower_mark_eV": -7.3, "upper_mark_eV": -1.8}, "In 5p": {"electrons_per_atom": 2.1, "centre_eV": -2.04, "lower_mark_eV": -5.1, "upper_mark_eV": -0.2}, "Sn 5s": {"electrons_per_atom": 1.3, "centre_eV": -7.42, "lower_mark_eV": -8.5, "upper_mark_eV": -3.1}, "Sn 5p": {"electrons_per_atom": 2.8, "centre_eV": -2.34, "lower_mark_eV": -4.7, "upper_mark_eV": -0.4}}, "states_at_the_fermi_level_per_eV_per_atom": 0.64, "mean_states_per_eV_per_atom_in_ranges_from_the_fermi_level": {"−1.5 to 0 eV": 0.58, "−0.3 to 0 eV": 0.75, "0 to 0.3 eV": 0.46, "0 to 1.5 eV": 0.57}, "shares_at_the_fermi_level_percent": {"La 5d": 42, "In 5p": 25, "Sn 5p": 9, "Pd 4d": 9, "La 4f": 6, "In 5s": 1, "the rest": 8}, "states_at_the_fermi_level_per_eV_per_atom_of_its_element": {"La 5d": 0.8, "La 4f": 0.11, "Pd 4d": 0.17, "In 5s": 0.036, "In 5p": 0.73, "Sn 5s": 0.025, "Sn 5p": 0.53}}, "ground_state": {"method": "r²SCAN", "program": "our DFT code", "energy_above_hull_meV_per_atom": 0, "magnetic_order": "none"}, "notes_on_the_results": {"notes": ["Within 1.5 eV of the Fermi level the density of states, per eV and atom and averaged over about 0.1 eV, is highest (0.95) at the upper end of that range. Within 1.5 eV of the Fermi level it is lowest (0.23) at −1.45 eV."]}, "run_times": {"this_property": ["Our DFT code, r²SCAN single point with density of states (9 atoms, 288 k-points, 1,500-point k-mesh for the density of states): 59 s on 16 vCPUs (AMD EPYC)."]}}